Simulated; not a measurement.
{"formula": "Ag4P3Se4", "space_group": "P-1", "property": "band gap", "method": {"name": "HSE06, without phonons or spin–orbit coupling, but for the values that name the coupling", "program": "dft", "known_error": "In our tests on 80 compounds of Cu or Ag, HSE06 missed the measured gap by 0.35 eV on average, and was usually too narrow."}, "notes": ["HSE06's band edges were sought on its k-mesh, at points where the ground state's bands lie at or near their edges, and where its own levels pointed to a narrower gap. So a place that symmetry doesn't fix is usually taken from those bands, and is only rough.", "Coordinates of k are in the reciprocal axes of the conventional cell."], "values": {"band_gap_eV": 1.9, "gap_type": "indirect", "valence_top_at": "near k = (−0.1, 0.34, 0.27)", "conduction_bottom_at": "near k = (0.32, −0.17, 0.39)", "least_direct_gap_eV": 2.04, "least_direct_gap_at": "zone-boundary point k = (0, 0.5, 0.5)", "band_gap_with_spin_orbit_eV": 1.9}, "structure": {"cell": {"a": 6.623, "b": 7.44, "c": 11.425, "alpha": 74.45, "beta": 75.94, "gamma": 76.26}, "sites": [["Ag", "2i", 0.0812, 0.3862, 0.2249], ["Ag", "2i", 0.2803, 0.7485, 0.7963], ["Ag", "2i", 0.3528, 0.4261, 0.3858], ["Ag", "2i", 0.3617, 0.0083, 0.227], ["P", "2i", 0.1612, 0.9345, 0.4549], ["P", "2i", 0.346, 0.1028, 0.5108], ["P", "2i", 0.4274, 0.468, 0.9301], ["Se", "2i", 0.2073, 0.6371, 0.5733], ["Se", "2i", 0.2306, 0.2453, 0.0305], ["Se", "2i", 0.2518, 0.1031, 0.7121], ["Se", "2i", 0.2825, 0.6789, 0.1827]], "relaxed_in": "r²SCAN", "starting_structure": "a guess, made by putting other elements into another crystal's structure, and relaxing or resizing it with learned potentials"}, "ground_state": {"method": "r²SCAN", "program": "dft", "energy_above_hull_meV_per_atom": 0, "band_gap_eV": 1.4, "magnetic_order": "none"}, "notes_on_the_results": {"notes": ["Spin–orbit coupling doesn't change the gap in r²SCAN on this structure, and so is taken not to change HSE06's."]}, "run_times": {"this_property": ["HSE06 single point with band energies (22 atoms, 32 k-points, bands at 9 k-points): 47 s on 32 vCPUs (AMD EPYC).", "r²SCAN+SOC single point with band energies (22 atoms, 18 k-points, with a search for the band edges over many further k-points): 29 s on 16 vCPUs (AMD EPYC).", "Together these used 33 vCPU-minutes.", "Of these, the runs added for a study of the band edges with spin–orbit coupling (methods run: r²SCAN+SOC) used 7.7 vCPU-minutes.", "A calculation may also rest on runs that weren't added for it."]}}